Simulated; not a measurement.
{"property": "segregation of a dopant, solute or vacancy to a planar fault", "host": "TaSi2", "host_structure": "C40", "fault": "stacking fault on (0 0 0 1), with a shift of 1/6[2 -1 -1 0]", "guest": "Ga on a site of Si", "series": ["Guests on sites of Si at the stacking fault on (0 0 0 1), with a shift of 1/6[2 -1 -1 0] in C40 TaSi2"], "definition": "A segregation energy is that of the cell with the guest at a site, less that with it at the reference, 12.1 Å from the fault's middle. A negative one means that the fault binds the guest.", "method": "r²SCAN, with plane waves and PAW, in a fixed periodic cell of 144 sites, in which the faults lie 26 Å apart and the guest 9.6 Å from its images. The learned potential PET-MAD, which knows no charge, relaxed 15 starts, with the guest or its neighbours pushed off each site. r²SCAN relaxed every atom, from each ideal site, keeping each start's symmetry. The plane waves faded out smoothly about a cutoff of 360 eV, with Gaussian smearing of 0.2 eV, and energies are taken to zero width. It was relaxed on 3×3×1 k-points, and its energy is on 8×8×2. The DFT code's search for lower electronic states ran on each final structure, on the coarser mesh, and included magnetic ones. PBEsol and RPBE repeated the main sites as single points on r²SCAN's structures, at 300 and 300 eV. The structures were scaled by 0.998 for PBEsol and 1.011 for RPBE, which brings the pure host to that functional's own volume. There is no spin–orbit coupling, and no vibration or temperature. Neighbours are listed out to 3.11 Å, or to 1.22 times the nearest one's distance if that is more.", "known_errors": "These segregation energies haven't been checked against measurements. Wider or longer cells, or denser k-meshes, moved the energies of ten substitutional solutes in nonmagnetic elemental metals by 0.005 eV (5%) on average, and at most by 0.02. Larger cells weren't tried in compounds. A search with three times the starts and no symmetry changed one of 13 cases drawn at random, none of them an interstitial, by over 0.01 eV. That was Ni in TiN, by 0.06, which can leave its site in several directions. A metal's expansion is an estimate, corrected by the finer mesh's stress and a guessed stiffness, and can differ by 0.05 Å from its relaxed structure's.", "segregation_energy_on_the_site_nearest_the_fault's_middle_eV": {"r2SCAN": 0.036, "PBEsol": 0.036, "RPBE": 0.03}, "agreement": "The methods agree on the sign. They span 0.006, or 18% of their mean size.", "sites": [{"height_ang": -1.11, "segregation_energy_eV": {"r2SCAN": 0.036, "PBEsol": 0.036, "RPBE": 0.03}, "r2SCAN": {"without_the_guest": {"neighbours_ang": "2 Si at 2.553, 1 Si at 2.600, 1 Ta at 2.623, 1 Ta at 2.635, 1 Ta at 2.698, 1 Ta at 2.718, 1 Si at 2.848, 1 Ta at 2.861, 1 Si at 2.885", "bader_charge_e": -0.46}, "neighbours_ang": "1 Si at 2.590, 2 Si at 2.608, 1 Ta at 2.662, 1 Ta at 2.675, 1 Ta at 2.764, 1 Ta at 2.770, 1 Si at 2.812, 1 Si at 2.834, 1 Ta at 2.850", "move_off_the_site_ang": 0.05, "bader_charge_e": -0.14, "segregation_on_the_coarser_mesh_eV": 0.044}}, {"height_ang": 1.13, "segregation_energy_eV": {"r2SCAN": 0.08, "PBEsol": 0.085, "RPBE": 0.063}, "r2SCAN": {"without_the_guest": {"neighbours_ang": "2 Si at 2.601, 1 Ta at 2.662, 1 Ta at 2.677, 1 Si at 2.707, 2 Ta at 2.745, 2 Si at 2.784, 1 Ta at 2.783", "bader_charge_e": -0.48}, "neighbours_ang": "2 Si at 2.590, 1 Ta at 2.710, 1 Si at 2.716, 1 Ta at 2.724, 1 Ta at 2.755, 1 Si at 2.781, 1 Si at 2.794, 1 Ta at 2.812, 1 Ta at 2.838", "move_off_the_site_ang": 0.02, "bader_charge_e": -0.15, "segregation_on_the_coarser_mesh_eV": 0.073}}, {"height_ang": -3.31, "segregation_energy_eV": {"r2SCAN": 0.073}, "r2SCAN": {"without_the_guest": {"neighbours_ang": "1 Si at 2.538, 1 Si at 2.553, 1 Si at 2.574, 1 Ta at 2.582, 1 Ta at 2.606, 2 Ta at 2.713, 1 Ta at 2.849, 1 Si at 2.850, 1 Si at 2.858", "bader_charge_e": -0.48}, "neighbours_ang": "1 Si at 2.555, 1 Si at 2.580, 1 Ta at 2.622, 1 Si at 2.642, 1 Ta at 2.643, 1 Ta at 2.766, 1 Ta at 2.774, 1 Si at 2.802, 1 Si at 2.811, 1 Ta at 2.834", "move_off_the_site_ang": 0.05, "bader_charge_e": -0.17, "segregation_on_the_coarser_mesh_eV": 0.083}}, {"height_ang": -12.06, "segregation_energy_eV": {"r2SCAN": 0.001}, "r2SCAN": {"without_the_guest": {"neighbours_ang": "2 Si at 2.549, 2 Ta at 2.604, 1 Si at 2.622, 2 Ta at 2.724, 1 Ta at 2.825, 2 Si at 2.828", "bader_charge_e": -0.47}, "neighbours_ang": "2 Si at 2.569, 2 Ta at 2.646, 1 Si at 2.671, 2 Ta at 2.774, 2 Si at 2.788, 1 Ta at 2.823", "move_off_the_site_ang": 0.04, "bader_charge_e": -0.16, "segregation_on_the_coarser_mesh_eV": 0.003}}, {"height_ang": 12.11, "role": "the reference", "stands_at_eV": 0.0, "r2SCAN": {"without_the_guest": {"neighbours_ang": "2 Si at 2.550, 2 Ta at 2.604, 1 Si at 2.623, 2 Ta at 2.724, 1 Ta at 2.825, 2 Si at 2.827", "bader_charge_e": -0.47}, "neighbours_ang": "2 Si at 2.569, 2 Ta at 2.646, 1 Si at 2.672, 2 Ta at 2.774, 2 Si at 2.787, 1 Ta at 2.823", "move_off_the_site_ang": 0.04, "bader_charge_e": -0.16}}], "change_in_the_fault's_energy_for_each_percent_of_those_sites_mJ_per_m2": {"about": "It's an estimate for dilute guests spread at random, with no segregation. One part sums the energies on the 3 atomic planes of Si nearest the fault, and is uncertain by about 0.2, from the reference alone. The other is from the fault's own stress, as each per cent changes the lattice by +0.041%, taken as alike along all axes.", "r2SCAN": 5.2, "its_parts": {"from_the_sites": 3.1, "from_the_lattice": 2.1}}, "relaxation_volume_at_the_reference_from_the_cell's_pressure_r2SCAN_ang3": 2.6, "clean_fault_r2SCAN": {"energy_mJ_per_m2": 368, "expansion_along_the_normal_ang": 0.12, "volume_for_each_site_ang3": 14.46}, "perfect_crystal_r2SCAN": {"space_group": "P6_222 (180)", "unstrained_cell_to_which_the_indices_refer": {"a_ang": 4.776, "b_ang": 4.776, "c_ang": 6.558, "alpha": 90.0, "beta": 90.0, "gamma": 120.0}, "bulk_modulus_at_fixed_shape_and_sites_GPa": 196}, "structures_r2SCAN": {"about": "The atoms are those nearest the guest, in Å from it, with z along the fault's normal.", "cell_ang": [[9.552, 0.0, 0.0], [-4.776, 8.273, 0.0], [-1.194, 2.068, 26.35]], "at_a_height_of_-1.11_ang": ["Ga 0.000 0.000 0.000", "Si -1.205 -0.558 -2.224", "Si 0.013 -2.607 -0.006", "Si 1.198 -0.620 2.233", "Ta 1.214 0.758 -2.245", "Ta -1.214 0.752 2.262", "Ta -2.415 -1.342 -0.067", "Ta 2.420 -1.346 -0.057", "Si -2.362 1.526 0.000", "Si 2.388 1.526 -0.017", "Ta 0.000 2.850 -0.062", "Si -1.187 -2.023 2.213", "Si -1.185 2.028 -2.210", "Si 1.198 -2.086 -2.208", "Si 1.187 2.089 2.218", "Ta -1.192 -3.393 -2.205", "Ta 1.191 -3.398 2.216", "Si 3.584 -0.543 -2.218", "Si -3.584 -0.608 2.227", "Ta -3.580 0.747 -2.202", "Ta 3.584 0.748 2.212", "Si -1.200 3.531 2.231", "Si 1.198 3.593 -2.220", "Si -0.019 -0.024 4.453", "Ta 0.005 -1.322 -4.400", "Si -0.063 1.406 -4.404", "Si 3.589 2.033 -2.218", "Si 3.585 -2.043 2.233", "Si -3.579 2.094 2.230"], "at_the_reference": ["Ga 0.000 0.000 0.000", "Si -0.042 1.337 2.192", "Si -1.179 -0.632 -2.194", "Ta 1.234 0.694 -2.234", "Ta 0.017 -1.414 2.236", "Si -2.314 1.337 0.000", "Ta -2.393 -1.404 -0.004", "Ta 0.020 2.775 0.003", "Si 0.081 -2.785 0.010", "Si 2.454 1.323 -0.010", "Ta 2.445 -1.411 0.000", "Si -2.297 0.019 2.177", "Si -1.164 1.980 -2.179", "Si 2.454 0.016 2.181", "Si 1.214 -2.133 -2.183", "Ta -3.560 0.681 -2.192", "Ta -2.370 2.743 2.193", "Ta -1.170 -3.458 -2.185", "Ta 2.410 2.743 2.187", "Si 2.349 -2.808 2.195", "Si 3.606 -0.630 -2.196", "Si -2.427 -2.807 2.190", "Si 1.217 3.505 -2.192", "Si -1.177 -0.630 4.384", "Si -0.039 1.333 -4.388", "Ta 1.215 0.673 4.380", "Ta 0.025 -1.389 -4.381", "Si 3.609 1.988 -2.191", "Si 0.081 4.157 2.194"]}, "run_times": ["r²SCAN relaxation of the perfect crystal, in the DFT code (9 atoms): 55 s on 8 vCPUs (AMD EPYC).", "a search of a boundary's structures on the learned potential PET-MAD (36 atoms): 29 s on 16 vCPUs (AMD EPYC).", "r²SCAN relaxation of a fault, with single points of it and of the perfect crystal, in the DFT code (36 atoms): 494 s on 16 vCPUs (AMD EPYC).", "a search of a guest's sites and forms on the learned potential PET-MAD (144 atoms): 60 s on 16 vCPUs (AMD EPYC).", "r²SCAN runs of the wide cell without a guest, in the DFT code, 2 runs (144 atoms): 481 to 1,024 s each on 16 vCPUs (Intel Xeon, Intel Xeon 6975P-C).", "r²SCAN relaxation and single point of a guest at one site, in the DFT code, 5 runs (144 atoms): 669 to 1,790 s each on 32 vCPUs (AMD EPYC, AMD EPYC 9755, Intel Xeon).", "PBEsol search for the perfect crystal's volume, in the DFT code (9 atoms): 19 s on 8 vCPUs (AMD EPYC).", "PBEsol single points on r²SCAN's structures, in the DFT code, 3 runs (144 atoms): 786 to 1,317 s each on 16 vCPUs (AMD EPYC 9755, Intel Xeon, Intel Xeon 6975P-C).", "RPBE search for the perfect crystal's volume, in the DFT code (9 atoms): 19 s on 8 vCPUs (AMD EPYC).", "RPBE single points on r²SCAN's structures, in the DFT code, 3 runs (144 atoms): 737 to 1,038 s each on 16 vCPUs (AMD EPYC 9755, Intel Xeon 6975P-C)."]}